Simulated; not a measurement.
{"formula": "Li4MgGe2S7", "space_group": "Cc", "property": "effective masses", "method": {"name": "r²SCAN without spin–orbit coupling or phonons, as the bare bands' conductivity masses, averaged over each edge's carriers at 300 K", "program": "The DFT code and BoltzTraP2 26.3.1", "known_error": "In our tests against HSE06 with spin–orbit coupling, r²SCAN's mean masses were 8% off for the electrons of 12 semiconductors and 13% off for the holes of nine, which were mostly too light."}, "notes": ["A carrier's mass is the harmonic mean over directions.", "The distance to the next band is the least at one k-point, among the states within 0.1 eV of the edge.", "Coordinates of k are in the reciprocal axes of the conventional cell.", "The remaining notes are on the crystal's structure and ground state.", "The gap in r²SCAN is typically 20 to 30% too narrow, by our tests."], "values": {"electron_mass_mₑ": 1.7, "electron_masses_by_direction_mₑ": {"at 16° from a": 1.2, "along b": 1.8, "at 16° from the normal to the ab plane": 2.6}, "electron_density_of_states_mass_mₑ": 3.7, "effective_density_of_conduction_states_at_300_K_per_cm3": 1.8e+20, "conduction_bottom_at": "near k = (0.41, 0.38, −0.35)", "distance_to_the_next_conduction_band_eV": 0.0, "hole_mass_mₑ": 1.7, "hole_masses_by_direction_mₑ": {"at 4° from [101]": 0.7, "at 25° from c": 4.9, "along b": 6.6}, "hole_density_of_states_mass_mₑ": 2.4, "effective_density_of_valence_states_at_300_K_per_cm3": 9.2e+19, "valence_top_at": "Γ", "distance_to_the_next_valence_band_eV": 0.05}, "structure": {"cell": {"a": 16.782, "b": 6.806, "c": 10.123, "beta": 93.76}, "sites": [["Li", "4a", 0, 0.1635, 0], ["Li", "4a", 0.0659, 0.3153, 0.3617], ["Li", "4a", 0.2109, 0.3316, 0.0769], ["Li", "4a", 0.3545, 0.3285, 0.7753], ["Mg", "4a", 0.2815, 0.1378, 0.4216], ["Ge", "4a", 0.1402, 0.1622, 0.703], ["Ge", "4a", 0.4273, 0.1763, 0.1341], ["S", "4a", 0.036, 0.3317, 0.786], ["S", "4a", 0.107, 0.1436, 0.1698], ["S", "4a", 0.1762, 0.3264, 0.5274], ["S", "4a", 0.2363, 0.1948, 0.8629], ["S", "4a", 0.3288, 0.3228, 0.2313], ["S", "4a", 0.3961, 0.1332, 0.5888], ["S", "4a", 0.4551, 0.3344, 0.9571]], "relaxed_in": "r²SCAN", "starting_structure": "a guess, made by putting other elements into another crystal's structure, and relaxing or resizing it with learned potentials"}, "ground_state": {"method": "r²SCAN", "program": "dft", "energy_above_hull_meV_per_atom": 0, "magnetic_order": "none"}, "run_times": {"this_property": ["r²SCAN single point with band energies, 6 runs (28 atoms, 24 k-points): from 29 s (bands at 32 k-points) to 2.4 min (bands at 320 k-points) on 16 vCPUs (Intel Xeon), summing to 7.7 min.", "r²SCAN single point with band energies (28 atoms, 24 k-points, bands at 1 k-point): 50 s on 4 vCPUs (Intel Xeon).", "BoltzTraP2, band interpolation and Boltzmann transport (28 atoms, 12 bands, 553 irreducible k-points): 15 s on 4 vCPUs (AMD EPYC).", "Together these used 2.1 vCPU-hours."]}}